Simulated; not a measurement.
{"formula": "RaScAtO6", "space_group": "P312", "property": "effective masses", "method": {"name": "r²SCAN without spin–orbit coupling or phonons, as the bare bands' conductivity masses, averaged over each edge's carriers at 300 K", "program": "The DFT code and BoltzTraP2 26.3.1"}, "notes": ["A carrier's mass is the harmonic mean over directions.", "The distance to the next band is the least at one k-point, among the states within 0.1 eV of the edge.", "Spin–orbit coupling on its heavy atoms can change the masses markedly.", "The remaining notes are on the crystal's structure and ground state.", "Nearly all the compounds of At and Ra from which the hull is built are copies of like elements' compounds, so a missing competing phase is likelier than usual.", "Spin–orbit coupling, left out unless a result names it, is strong in At. In our r²SCAN tests it raised four astatides' formation energies by 0.2 eV per At atom, lowered KAtF₄'s by as much, and narrowed the astatides' gaps by up to 0.9 eV.", "The gap in r²SCAN is typically 20 to 30% too narrow, by our tests."], "caution": "Some of these results are doubtful; see the notes after them.", "values": {"electron_mass_mₑ": 0.71, "electron_masses_by_direction_mₑ": {"in the ab plane": 0.63, "along c": 0.94}, "electron_density_of_states_mass_mₑ": 0.68, "effective_density_of_conduction_states_at_300_K_per_cm3": 1.4e+19, "conduction_bottom_at": "Γ", "distance_to_the_next_conduction_band_eV": 4.46, "hole_mass_mₑ": 3.3, "hole_masses_by_direction_mₑ": {"in the ab plane": 4.5, "along c": 2.1}, "hole_density_of_states_mass_mₑ": 3.7, "effective_density_of_valence_states_at_300_K_per_cm3": 1.8e+20, "valence_top_at": "Γ", "distance_to_the_next_valence_band_eV": 0.15}, "structure": {"cell": {"a": 5.527, "c": 5.883}, "sites": [["Ra", "1a", 0, 0, 0], ["Sc", "1d", "1/3", "2/3", 0.5], ["At", "1f", "2/3", "1/3", 0.5], ["O", "6l", 0.3952, 0.016, 0.6938]], "relaxed_in": "r²SCAN", "starting_structure": "a guess, made by putting other elements into another crystal's structure, with its cell estimated from like compounds, by learned potentials and a fit to DFT's volumes"}, "ground_state": {"method": "r²SCAN", "program": "dft", "energy_above_hull_meV_per_atom": 57, "magnetic_order": "none"}, "notes_on_the_results": {"notes": ["The gap of these bands, 1.53 eV, is well under HSE06's with spin–orbit coupling, 2.59, so their edges may be other states than the real ones, or have other shapes."], "on_the_method": {"known_error": "We have no test on bands as narrow as its holes', whose masses depend strongly on the functional, and whose real carriers often hop as small polarons."}}, "run_times": {"this_property": ["r²SCAN single point with band energies, 3 runs (9 atoms, 4×4×4 k-mesh): from 15 s (bands at 37 k-points) to 40 s (bands at 163 k-points) on 4 vCPUs (Intel Xeon), summing to 72 s.", "r²SCAN single point with band energies, 2 runs (9 atoms, 4×4×4 k-mesh, bands at 320 k-points): 19 to 48 s each on 16 vCPUs (Intel Xeon).", "BoltzTraP2, band interpolation and Boltzmann transport (9 atoms, 4 bands, 223 irreducible k-points): 5 s on 4 vCPUs (Intel Xeon).", "Together these used 23 vCPU-minutes."]}}